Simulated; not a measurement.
{"formula": "BiCl", "space_group": "C2/m", "property": "band gap", "method": {"name": "HSE06, without phonons or spin–orbit coupling, but for the values that name the coupling", "program": "dft", "known_error": "In our tests on 56 compounds of Tl, Pb or Bi, HSE06 without spin–orbit coupling missed the measured gap by 0.5 eV on average, and was usually too wide."}, "notes": ["The change that spin–orbit coupling makes to the gap is from HSE06 made self-consistent with it.", "The gap with the coupling is the one to compare with measurement.", "In our tests on 16 gaps under 4 eV, HSE06 with the coupling was 0.2 eV narrower than measured on average, and it can be 1 eV narrower in an ionic crystal.", "Coordinates of k are in the reciprocal axes of the conventional cell.", "The remaining notes are on the crystal's structure and ground state.", "The ground state's two gaps alone don't show whether spin–orbit coupling has inverted the bands."], "caution": "Some of these results are doubtful; see the notes after them.", "values": {"band_gap_eV": 1.01, "gap_type": "indirect", "valence_top_at": "zone-boundary point k = (1, 0, −0.5)", "conduction_bottom_at": "zone-boundary point k = (1, 0, 0)", "least_direct_gap_eV": 1.09, "least_direct_gap_at": "zone-boundary point k = (1, 0, 0)", "band_gap_with_spin_orbit_eV": 0.07, "gap_type_with_spin_orbit": "indirect, but nearly direct", "least_direct_gap_with_spin_orbit_eV": 0.08}, "structure": {"cell": {"a": 12.751, "b": 4.16, "c": 9.965, "beta": 109.32}, "sites": [["Bi", "4i", 0.1636, 0, 0.4921], ["Bi", "4i", 0.2213, 0, 0.8143], ["Cl", "4i", 0.127, 0, 0.134], ["Cl", "4i", 0.432, 0, 0.233]], "relaxed_in": "r²SCAN+rVV10", "starting_structure": "a guess, made by putting other elements into another crystal's structure, and relaxing or resizing it with learned potentials"}, "ground_state": {"method": "r²SCAN+rVV10", "program": "dft", "energy_above_hull_meV_per_atom": 40, "band_gap_eV": 0.72, "band_gap_with_spin_orbit_eV": 0.06, "magnetic_order": "none"}, "notes_on_the_results": {"notes": ["In so narrow a gap the coupling may have inverted the bands, which this calculation doesn't check.", "The remaining notes are on the crystal's structure and ground state.", "The crystal's relaxation moved far from the starting structure.", "Another structure of this formula, one built by analogy with a form of BiBr, in space group C2/m too but with its atoms arranged differently, lies 8 meV per atom below the crystal."]}, "run_times": {"this_property": ["HSE06 single point with band energies, 3 runs (8 atoms): from 6 s (30 k-points, bands at 5 k-points) to 27 s (48 k-points, bands at 3 k-points) on 16 vCPUs, summing to 50 s.", "HSE06+SOC single point with band energies, 2 runs (8 atoms, 48 k-points): 1.9 min (bands at 5 k-points) and 2.6 min (bands at 1 k-point) on 16 vCPUs.", "Together these used 86 vCPU-minutes."]}}